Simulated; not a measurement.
{"series": "Ordered monolayers: R = benzyl; bare Au(111); 4.58 molecules per nm²", "what_changes": "the head", "about": "These values are gathered from the members' own records, and the series may have further members that aren't given here. A pair of members is compared in the methods that have both. The methods disagree on it if two put it in opposite orders, each by more than any stated margin, and it's otherwise too close to tell if one is within that margin. Signs are counted likewise. A percentage is null where the mean size is within the margin. Agreement between methods doesn't show that they're right.", "quantities": [{"quantity": "the energy of the equation, per molecule, in eV", "methods_and_checks": ["Plane-wave PAW DFT in VASP 6.6.1, at 0 K with no vibrations. rev-vdW-DF2 relaxed the structures, and r²SCAN+rVV10, optB88-vdW and BEEF-vdW are single points on those. These calculations missed our marks against measured monolayers, as their changes of work function are off by 69 to 87%, mostly too negative, and their energies are unchecked. A second, harder search of 55 random layers found a packing over 0.1 eV lower for 3 of them, by up to 0.3 eV (16%). It moved their changes of work function, which depend strongly on the packing, by about 0.14 eV (12%) on average, and by up to 1.6 eV."], "members": [{"member": "R–COOH → RCOO* + ½ H₂", "note": "This layer is overcrowded: in rev-vdW-DF2 that of 3.43 per nm², at -0.25 eV a molecule, is lower even per area.", "rev-vdW-DF2": -0.11, "r²SCAN+rVV10": -0.22, "optB88-vdW": -0.35, "BEEF-vdW": 0.32}, {"member": "R–PO(OH)₂ → RPO₃H* + ½ H₂", "rev-vdW-DF2": -0.74, "r²SCAN+rVV10": -0.89, "optB88-vdW": -1.02, "BEEF-vdW": -0.19}, {"member": "R–SH → RS* + ½ H₂", "rev-vdW-DF2": -1.01, "r²SCAN+rVV10": -1.1, "optB88-vdW": -1.13, "BEEF-vdW": -0.46}], "agreement": {"margin": 0.1, "all methods": {"on_each_member's_sign": {"agree": 2, "disagree": 1}, "on_each_pair's_order": {"agree": 3, "disagree": 0}}, "r²SCAN+rVV10 against rev-vdW-DF2": {"on_each_member's_sign": {"agree": 3, "disagree": 0}, "on_each_pair's_order": {"agree": 3, "disagree": 0}, "mean_difference": -0.117, "mean_absolute_difference_as_percent_of_the_mean_size": 18.8, "mean_absolute_difference_in_changes_between_members_as_percent_of_their_mean_size": 6.7}, "optB88-vdW against rev-vdW-DF2": {"on_each_member's_sign": {"agree": 3, "disagree": 0}, "on_each_pair's_order": {"agree": 3, "disagree": 0}, "mean_difference": -0.213, "mean_absolute_difference_as_percent_of_the_mean_size": 34.4, "mean_absolute_difference_in_changes_between_members_as_percent_of_their_mean_size": 17.8}, "BEEF-vdW against rev-vdW-DF2": {"on_each_member's_sign": {"agree": 2, "disagree": 1}, "on_each_pair's_order": {"agree": 3, "disagree": 0}, "mean_difference": 0.51, "mean_absolute_difference_as_percent_of_the_mean_size": 82.3, "mean_absolute_difference_in_changes_between_members_as_percent_of_their_mean_size": 13.3}}}, {"quantity": "the change of work function, in eV", "methods_and_checks": ["Plane-wave PAW DFT in VASP 6.6.1, at 0 K with no vibrations. rev-vdW-DF2 relaxed the structures, and r²SCAN+rVV10, optB88-vdW and BEEF-vdW are single points on those. These calculations missed our marks against measured monolayers, as their changes of work function are off by 69 to 87%, mostly too negative, and their energies are unchecked. A second, harder search of 55 random layers found a packing over 0.1 eV lower for 3 of them, by up to 0.3 eV (16%). It moved their changes of work function, which depend strongly on the packing, by about 0.14 eV (12%) on average, and by up to 1.6 eV."], "members": [{"member": "R–COOH → RCOO* + ½ H₂", "note": "This layer is overcrowded: in rev-vdW-DF2 that of 3.43 per nm², at -0.25 eV a molecule, is lower even per area.", "rev-vdW-DF2": -0.64, "r²SCAN+rVV10": -0.48, "optB88-vdW": -0.55, "BEEF-vdW": -0.36}, {"member": "R–PO(OH)₂ → RPO₃H* + ½ H₂", "rev-vdW-DF2": -0.29, "r²SCAN+rVV10": -0.1, "optB88-vdW": -0.24, "BEEF-vdW": -0.04}, {"member": "R–SH → RS* + ½ H₂", "rev-vdW-DF2": -1.46, "r²SCAN+rVV10": -1.35, "optB88-vdW": -1.43, "BEEF-vdW": -1.24}], "agreement": {"margin": 0.3, "all methods": {"on_each_member's_sign": {"agree": 2, "disagree": 0, "too_close_to_tell": 1}, "on_each_pair's_order": {"agree": 3, "disagree": 0}}, "r²SCAN+rVV10 against rev-vdW-DF2": {"on_each_member's_sign": {"agree": 2, "disagree": 0, "too_close_to_tell": 1}, "on_each_pair's_order": {"agree": 3, "disagree": 0}, "mean_difference": 0.153, "mean_absolute_difference_as_percent_of_the_mean_size": 19.2, "mean_absolute_difference_in_changes_between_members_as_percent_of_their_mean_size": 6.8}, "optB88-vdW against rev-vdW-DF2": {"on_each_member's_sign": {"agree": 2, "disagree": 0, "too_close_to_tell": 1}, "on_each_pair's_order": {"agree": 3, "disagree": 0}, "mean_difference": 0.0567, "mean_absolute_difference_as_percent_of_the_mean_size": 7.1, "mean_absolute_difference_in_changes_between_members_as_percent_of_their_mean_size": 5.1}, "BEEF-vdW against rev-vdW-DF2": {"on_each_member's_sign": {"agree": 2, "disagree": 0, "too_close_to_tell": 1}, "on_each_pair's_order": {"agree": 3, "disagree": 0}, "mean_difference": 0.25, "mean_absolute_difference_as_percent_of_the_mean_size": 31.4, "mean_absolute_difference_in_changes_between_members_as_percent_of_their_mean_size": 5.1}}}]}